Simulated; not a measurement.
{"series": "Covers on the 0.73 nm (111) film of Mo (bcc)", "what_changes": "the element on its upper face, at 5.8 atoms per nm²", "about": "These values are gathered from the members' own records, and the series may have further members that aren't given here. A pair of members is compared in the methods that have both. The methods disagree on it if two put it in opposite orders, each by more than any stated margin, and it's otherwise too close to tell if one is within that margin. Signs are counted likewise. A percentage is null where the mean size is within the margin. Agreement between methods doesn't show that they're right.", "quantities": [{"quantity": "the change in the ballistic conductance along [10-1], in % of the bare film's", "methods_and_checks": ["Plane-wave DFT in VASP, for perfect, free-standing cuts through the crystal, relaxed in r²SCAN, and scaled to each other method's lattice. The cover has one atom in each repeat of the bare film, or 5.8 per nm². It's perfectly ordered, so it changes the bands but scatters nothing. Its atoms lie 4.5 Å apart, in rows that are 3.9 Å apart and run at 60° to [10-1] and 30° to [1-21]. Sizes are nominal. The ballistic conductance counts the open channels at 300 K, and isn't a resistivity. It hasn't been checked against measurements."], "members": [{"member": "Cl", "r²SCAN": -26.0, "PBEsol": -26.0, "RPBE": -24.0}, {"member": "F", "r²SCAN": -26.0, "PBEsol": -25.0, "RPBE": -23.0}, {"member": "H", "r²SCAN": -38.0, "PBEsol": -38.0, "RPBE": -35.0}, {"member": "N", "note": "In PBEsol the conductance changes by over half within 0.1 eV of the chemical potential, so a small error in the levels would move it much.", "r²SCAN": -53.0, "PBEsol": -49.0, "RPBE": -49.0}], "agreement": {"margin": 3.0, "all methods": {"on_each_member's_sign": {"agree": 4, "disagree": 0}, "on_each_pair's_order": {"agree": 5, "disagree": 0, "too_close_to_tell": 1}}, "PBEsol against r²SCAN": {"on_each_member's_sign": {"agree": 4, "disagree": 0}, "on_each_pair's_order": {"agree": 5, "disagree": 0, "too_close_to_tell": 1}, "mean_difference": 1.25, "mean_absolute_difference_as_percent_of_the_mean_size": 3.5, "mean_absolute_difference_in_changes_between_members_as_percent_of_their_mean_size": 14.0}, "RPBE against r²SCAN": {"on_each_member's_sign": {"agree": 4, "disagree": 0}, "on_each_pair's_order": {"agree": 5, "disagree": 0, "too_close_to_tell": 1}, "mean_difference": 3.0, "mean_absolute_difference_as_percent_of_the_mean_size": 8.4, "mean_absolute_difference_in_changes_between_members_as_percent_of_their_mean_size": 6.5}}}, {"quantity": "the change in the ballistic conductance along [1-21], in % of the bare film's", "methods_and_checks": ["Plane-wave DFT in VASP, for perfect, free-standing cuts through the crystal, relaxed in r²SCAN, and scaled to each other method's lattice. The cover has one atom in each repeat of the bare film, or 5.8 per nm². It's perfectly ordered, so it changes the bands but scatters nothing. Its atoms lie 4.5 Å apart, in rows that are 3.9 Å apart and run at 60° to [10-1] and 30° to [1-21]. Sizes are nominal. The ballistic conductance counts the open channels at 300 K, and isn't a resistivity. It hasn't been checked against measurements."], "members": [{"member": "Cl", "r²SCAN": -27.0, "PBEsol": -25.0, "RPBE": -24.0}, {"member": "F", "r²SCAN": -26.0, "PBEsol": -23.0, "RPBE": -22.0}, {"member": "H", "r²SCAN": -37.0, "PBEsol": -36.0, "RPBE": -34.0}, {"member": "N", "note": "In PBEsol the conductance changes by over half within 0.1 eV of the chemical potential, so a small error in the levels would move it much.", "r²SCAN": -49.0, "PBEsol": -45.0, "RPBE": -45.0}], "agreement": {"margin": 3.0, "all methods": {"on_each_member's_sign": {"agree": 4, "disagree": 0}, "on_each_pair's_order": {"agree": 5, "disagree": 0, "too_close_to_tell": 1}}, "PBEsol against r²SCAN": {"on_each_member's_sign": {"agree": 4, "disagree": 0}, "on_each_pair's_order": {"agree": 5, "disagree": 0, "too_close_to_tell": 1}, "mean_difference": 2.5, "mean_absolute_difference_as_percent_of_the_mean_size": 7.2, "mean_absolute_difference_in_changes_between_members_as_percent_of_their_mean_size": 12.7}, "RPBE against r²SCAN": {"on_each_member's_sign": {"agree": 4, "disagree": 0}, "on_each_pair's_order": {"agree": 5, "disagree": 0, "too_close_to_tell": 1}, "mean_difference": 3.5, "mean_absolute_difference_as_percent_of_the_mean_size": 10.1, "mean_absolute_difference_in_changes_between_members_as_percent_of_their_mean_size": 5.1}}}]}